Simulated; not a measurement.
{"what": "One Ar atom of 35 eV hits bare MgO(100), along the normal, as an ion from a plasma would", "aimed_at": "point 1 of an evenly scattered sequence", "series": "Other records change one of the energy, the projectile, the angle, the aim and the surface.", "method": "Born–Oppenheimer dynamics on r²SCAN forces from plane-wave PAW DFT in VASP, at a cutoff of 400 eV, with the PAW files Mg_pv, O_GW_new and Ar_GW, the Γ point, Gaussian smearing of 0.08 eV and no dipole correction. Our script moved the atoms by velocity Verlet, with a varying time step. The slab was relaxed in r²SCAN, to forces of 0.03 eV/Å, and starts at rest, with no thermal or zero-point motion. The Ar arrives as a neutral atom with 35 eV far from the surface, and stands for an ion that has been neutralised on its way in. The atoms at the slab's back are on weak springs, with friction and a mass of at least 16 daltons, so that they take up the shock as a deep solid would. Atoms over 4.7 Å to the side of the first contact have a weaker friction, which takes up what would have spread sideways, unless the projectile has touched them or they're off their sites. Spin-polarised states are tried as atoms come loose. They're also tried every 70 steps while a bond is broken. If a trial's state is lower, and the atom or group that gains the moment is loose, that gets the difference back as motion, having been pulled back by too high a state. Otherwise the difference is lost. Whatever comes clear of the slab is taken out of the cell, and its energy is corrected for the rest of its way by calculating it and the slab apart. The run ends 60 fs after the last atom had 1 eV or was on its way out, or at a limit of time or steps. It goes on for up to 510 fs after the hardest collision while a halogen, or a projectile heavier than He, is driven in and most of the energy is potential, since it may then rebound. If a bond has changed, an atom other than H is over 2 Å from its place, or the slab has gained or lost an atom, it's then relaxed with its back held, which is a sudden quench.", "surface": "The slab was cut from the bulk crystal, with 3 planes, of which the lowest is held. Its back is bare and relaxed. For this impact it was thickened by 6.2 Å of its crystal. The cell is Mg₉₆O₉₆, over 141 Å², and 10.5 Å thick. Here only 32 atoms count as its back, and the rest are free.", "known_errors": "This is one trajectory, and no yield or mean. The first collision changes smoothly with the aim and the energy, but what leaves and what damage stays can change wholly with a shift of a few tenths of an Å, as a real surface's vibrations would bring. The surface is undamaged, where one under a plasma is soon disordered. The electrons stay in their ground state, so an ion's neutralisation energy and any heating of the electrons are left out. Along the part of its path that lies no more than 1 Å outside the slab, Lindhard and Scharff's formula puts the projectile's loss to them at 0.8 eV (2% of its energy), which is only a rough guide for so slow an atom, and ignores the slab's gap, which should lessen it. The usual cells' sizes and frictions were tested with the learned potential NEP89 and a ZBL repulsion, on 780 impacts of Ar at 25 to 75 eV on 13 surfaces, against cells of about 800 to 1,500 atoms, which for the amorphous ones were wider but no deeper. The projectile's fate was the same in 97%, and the energy that it kept differed by a mean 0.4% of the impact's. Where either cell lost an atom off its top, both lost as many in about 70%. The counts of broken bonds differed by 28% of their mean. This sort of impact hasn't been checked against measurements.", "doubts": ["Some of these results are doubtful; see the notes after them."], "depths": "Depths count down from the host's top, which is the highest atom of its own elements in the slab at rest, outside any loose molecule, and are negative above that. Bonds are judged by distance.", "first_atoms_near_the_line_of_flight_in_r²SCAN": [{"atom": "O", "depth_Å": 0.0, "off_the_line_by_Å": 1.09, "bonded_to": "5 Mg", "its_shortest_bond_Å": 2.08, "Bader_charge_e": -1.73}, {"atom": "Mg", "depth_Å": 0.04, "off_the_line_by_Å": 1.11, "bonded_to": "5 O", "its_shortest_bond_Å": 2.06, "Bader_charge_e": 1.73}, {"atom": "Mg", "depth_Å": 2.1, "off_the_line_by_Å": 1.08, "bonded_to": "6 O", "its_shortest_bond_Å": 2.09, "Bader_charge_e": 1.73}, {"atom": "O", "depth_Å": 2.11, "off_the_line_by_Å": 1.11, "bonded_to": "6 Mg", "its_shortest_bond_Å": 2.06, "Bader_charge_e": -1.73}], "outcome_in_r²SCAN": "The Ar is reflected, and keeps 7.25 eV (20.7% of its energy). Nothing else leaves within 260 fs. No bond is left broken or new.", "the_trajectory_in_r²SCAN": {"fs": 260, "steps": 130, "the_projectile's_greatest_depth_Å": 0.49, "its_closest_approaches_Å": {"Mg": 1.59, "O": 1.7}, "what_came_clear": [{"what": "Ar", "through": "the top", "clear_after_fs": 200, "kinetic_energy_far_away_eV": 7.25, "degrees_from_the_normal": 11, "turned_by_degrees": 169, "cost_of_the_rest_of_its_way_when_taken_out_eV": 0.02}], "greatest_kinetic_energy_of_one_of_the_slab's_atoms_eV": {"Mg": {"in_the_trajectory": 9.16, "from_a_head-on_collision_of_two_free_atoms": 32.93}, "O": {"in_the_trajectory": 6.39, "from_a_head-on_collision_of_two_free_atoms": 28.59}}, "where_the_energy_is_at_the_end_eV": {"the_motion_of_all_that_left": 7.25, "the_motion_of_all_that_stayed": 9.69, "potential_energy": 11.11, "taken_up_by_friction": 7.91, "lost_by_the_total's_error": -0.96}, "some_steps": {"columns": ["fs", "the projectile's depth, Å", "its kinetic energy, eV", "its nearest atom, Å", "the slab's kinetic energy, eV", "the potential energy, eV"], "rows": [[0.7, -3.91, 35.04, "O 4.06", 0.0, -0.03], [5.5, -3.28, 35.06, "O 3.46", 0.0, -0.04], [10.4, -2.65, 34.93, "O 2.87", 0.0, 0.11], [15.2, -2.02, 33.75, "O 2.31", 0.02, 1.28], [20.3, -1.39, 27.4, "Mg 1.83", 0.58, 7.09], [24.6, -0.96, 15.66, "Mg 1.60", 4.95, 14.52], [28.0, -0.71, 8.59, "Mg 1.65", 12.36, 14.12], [42.1, -0.11, 2.22, "Mg 2.07", 14.4, 18.56], [113.0, -0.11, 2.2, "Mg 2.05", 11.05, 20.71], [141.8, -1.27, 5.45, "Mg 2.43", 9.32, 17.66], [176.4, -3.18, 7.25, "O 3.34", 11.0, 12.74], [198.3, -4.46, 7.27, "O 4.11", 10.92, 12.11], [239.3, null, null, null, 9.84, 11.8]]}}, "the_hardest_collision": {"about": "The step with the greatest force on the projectile, before anything had left. Its potential energy counts from the slab at rest and the projectile far away, and is a single point in each method on r²SCAN's structures.", "fs": 24.6, "depth_Å": -0.96, "nearest_atom": "Mg", "distance_Å": 1.6, "r²SCAN_force_eV_per_Å": 34.0, "the_projectile's_kinetic_energy_eV": 15.66, "potential_energy_eV": {"r²SCAN": 14.52, "r²SCAN+rVV10": 14.34, "PBEsol": 13.76, "RPBE": 15.16}, "the_methods'_spread": "1.40 eV, which is 4% of the impact's energy"}, "starting_structure": {"about": "36 atoms at and beneath the first contact, relaxed in r²SCAN. All places are in Cartesian Å, with x and y from the aim, and z from the host's top. The line of flight crosses x = y = 0 at z = 2.00.", "cell": [[11.866, 0.0, 0.0], [0.0, 11.866, 0.0], [0.0, 0.0, 24.5]], "r²SCAN_gap_on_these_k-points_eV": 4.3, "atoms": ["O 0.96 0.52 0.00", "O -2.01 0.52 0.00", "O 0.96 -2.45 0.00", "O -2.01 -2.45 0.00", "O 0.96 3.48 0.00", "O 3.92 0.52 0.00", "O -2.01 3.48 0.00", "O 3.92 -2.45 0.00", "Mg -0.54 -0.98 -0.04", "Mg -0.54 1.99 -0.04", "Mg 2.43 -0.98 -0.04", "Mg 2.43 1.99 -0.04", "Mg -3.50 -0.98 -0.04", "Mg -0.54 -3.94 -0.04", "Mg -3.50 1.99 -0.04", "Mg 2.43 -3.94 -0.04", "Mg 0.95 0.51 -2.10", "Mg -2.02 0.51 -2.10", "Mg 0.95 -2.46 -2.10", "Mg -2.02 -2.46 -2.10", "Mg 0.95 3.48 -2.10", "Mg 3.92 0.51 -2.10", "Mg -2.02 3.48 -2.10", "O -0.53 -0.97 -2.11", "O -0.53 2.00 -2.11", "O 2.44 -0.97 -2.11", "O 2.44 2.00 -2.11", "O -3.50 -0.97 -2.11", "O -0.53 -3.94 -2.11", "O -3.50 2.00 -2.11", "O 0.96 0.52 -4.19", "Mg -0.53 -0.97 -4.20", "O -2.01 0.52 -4.19", "Mg -0.53 1.99 -4.20", "O 0.96 -2.45 -4.19", "Mg 2.43 -0.97 -4.20"]}, "notes_on_the_results": {"doubts": ["The total energy rose by up to 0.96 eV (3% of the impact's energy)."]}, "run_times": ["r²SCAN relaxation in VASP (192 atoms): 1,976 s on 32 vCPUs (AMD EPYC).", "single points of a free atom or molecule in VASP, in several spin states (r²SCAN) (1 atoms): 32 s on 16 vCPUs (AMD EPYC).", "a leg of a r²SCAN trajectory in VASP, 3 runs (193 atoms): 4,351 to 7,304 s each on 32 vCPUs (AMD EPYC).", "single points in VASP (r²SCAN, r²SCAN+rVV10, PBEsol, RPBE), 2 runs (192 to 193 atoms): 486 to 692 s each on 32 vCPUs (AMD EPYC, Intel Xeon).", "single points of a free atom or molecule in VASP, in several spin states (r²SCAN, r²SCAN+rVV10, PBEsol, RPBE) (1 atoms): 54 s on 16 vCPUs (AMD EPYC).", "r²SCAN single point in VASP, with Bader's charges by critic2 (192 atoms): 339 s on 32 vCPUs (AMD EPYC)."]}